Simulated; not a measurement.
{"title": "Diffusion of Zn through Nb₂N, as an interstitial", "series": ["Guests in Nb₂N, between the sites", "Zn in conducting nitrides, between the sites"], "method": "Plane-wave PAW DFT in our DFT code, in a neutral periodic cell of the ideal crystal, of fixed size, at 0 K, with no zero-point energy or spin–orbit coupling. The learned potential PET-OMat-S 1.0 proposed starting structures, and gives none of the values. r²SCAN relaxed them with quicker settings: a 2×2×2 k-mesh, a smearing of 0.2 eV, coarser grids, larger cores for a host's late metals, and plane waves that fade out around 390 eV. r²SCAN's energies are single points at those structures, on a 6×6×6 mesh (interpolated from a coarser one) with that cutoff at 510 eV and a search for lower electronic and magnetic states, and are extrapolated from a smearing of 0.1 eV to none. PBEsol, RPBE and optB86b-vdW gave single points on the coarse mesh, with spin only where r²SCAN has moments and with those structures stretched to each one's own lattice, and take r²SCAN's correction for the mesh.", "search": "The potential found 18 forms and tried 62 paths between them. r²SCAN then made 19 relaxations, screened the saddles that could matter by single points, and made 6 climbing-image elastic bands, from bent starts. No saddle's vibrations were calculated. The search lets the guest push out a host atom that stays near, but adds no other defect to the ideal crystal. This is diffusion through the perfect lattice, while in a real film grain boundaries are often much faster.", "definitions": "The migration barrier is the highest saddle of the lowest path found on which the guest can travel without end, over the defect's lowest form. The highest saddle over the guest's own element is the solution energy plus the barrier. The guest comes from hexagonal close-packed Zn. A relaxation volume is by how much the defect would swell the crystal at a fixed shape (which the bulk modulus also assumes), and directions are on the conventional cell's three axes.", "known_errors": "Interstitials' barriers in compounds haven't been checked against measurements. In tests, a final mesh 1.6 times as dense moved 9 barriers by 0.01 eV on average (0.4% of their size, and 0.03 eV at most), and 21 vacancies' formation energies by 0.03 eV on average (1.4% of their size, and 0.13 eV at most). Cells of twice the size moved 14 barriers by 0.09 eV on average (3.0% of their size, and 0.39 eV at most), and 12 vacancies' formation energies by 0.07 eV on average (2.3% of their size, and 0.29 eV at most). VASP in our DFT code's place moved 7 barriers by 0.01 eV on average (0.3% of their size, and 0.02 eV at most), and 4 vacancies' formation energies by 0.01 eV on average (0.3% of their size, and 0.02 eV at most). The search can miss a lower path or form. Of 53 routes that a test searched again, twice as hard and with other potentials, 4 ended with a saddle or a resting form over 0.1 eV lower, and 2 with one that much higher, by up to 23% of the barrier. ", "host": {"name": "Nb₂N", "structure": "ε-Fe₂N type, a hexagonal metal with half its octahedral holes filled", "space_group": "P-31m (162)", "r²SCAN lattice constants, Å": [5.304, 5.304, 4.977], "r²SCAN bulk modulus, GPa": 270, "supercell": "108 sites, at least 11.72 Å from their images", "formation energy, eV per atom": {"r²SCAN": -1.05, "PBEsol": -1.07, "RPBE": -0.81, "optB86b-vdW": -1.05}, "r²SCAN mean Bader charges, e": {"Nb": 0.89, "N": -1.78}, "r²SCAN chemical potentials, in eV from the pure elements'": {"Nb-rich": {"Nb": 0.0, "N": -3.15}, "N-rich": {"Nb": -1.58, "N": 0.0}}}, "values": {"migration barrier, eV": {"r²SCAN": 1.51, "PBEsol": 1.36, "RPBE": 1.38, "optB86b-vdW": 1.32}, "solution energy, eV": {"r²SCAN": 4.56, "PBEsol": 4.69, "RPBE": 4.68, "optB86b-vdW": 4.57}, "highest saddle over the guest's own element, eV": {"r²SCAN": 6.07, "PBEsol": 6.06, "RPBE": 6.05, "optB86b-vdW": 5.89}, "directions": "That barrier is for travel within the (0 0 1) plane or any equivalent.", "migration barrier in all three dimensions, eV": {"r²SCAN": 3.04, "PBEsol": 3.0, "RPBE": 2.85, "optB86b-vdW": 2.95}, "with the guest never resting on a host atom's site": {"lowest such form over the lowest of all, eV": {"r²SCAN": 0.26, "PBEsol": 0.14, "RPBE": 0.19, "optB86b-vdW": 0.17}, "migration barrier from that form, eV": {"r²SCAN": 1.25, "PBEsol": 1.22, "RPBE": 1.19, "optB86b-vdW": 1.15}}, "agreement": "r²SCAN, PBEsol, RPBE and optB86b-vdW put the migration barrier from 1.32 to 1.51 eV, a spread of 13% of r²SCAN's value."}, "rates": {"about": "Each is log₁₀ of a rate in s⁻¹, as ν exp(−E/kT) with that functional's energy. ν is 3.1 THz, the frequency in a sine-shaped well of the limiting hop's r²SCAN height, length and mass. That leaves out the entropy and the number of equivalent hops, which can add two or more decades, and an error of 0.1 eV is 0.75 decades at 400 °C.", "one interstitial's passages over the highest saddle": {"100 °C": {"r²SCAN": -8.0, "PBEsol": -5.9, "RPBE": -6.1, "optB86b-vdW": -5.3}, "400 °C": {"r²SCAN": 1.2, "PBEsol": 2.3, "RPBE": 2.2, "optB86b-vdW": 2.6}, "800 °C": {"r²SCAN": 5.4, "PBEsol": 6.1, "RPBE": 6.0, "optB86b-vdW": 6.3}}}, "the lowest form, in r²SCAN": {"form": "The guest is on a site of N, 0.29 Å from its centre. An atom of N (2.7 Å from the guest) lies off the sites, 2.18 Å from an atom of Nb.", "guest's nearest atoms' distances, Å": {"Nb": [2.37, 2.37, 2.37, 2.46, 2.46, 2.46], "N": [2.72]}, "guest's Bader charge, e": -1.07, "guest's Bader volume, Å³": 15.2, "guest's moment, μB": 0.0, "relaxation volume, Å³": 17.1, "atoms around the guest (x y z from it, Å)": "Nb -1.20 -1.68 -1.16; Nb -0.86 1.88 -1.16; Nb 2.05 -0.19 -1.16; Nb 1.01 -1.57 1.59; Nb -1.87 -0.09 1.59; Nb 0.86 1.67 1.59; N 0.00 0.00 2.72; N -2.74 -1.55 0.31; N 2.71 -1.59 0.31; N 0.02 3.15 0.31"}, "the highest saddle, in r²SCAN": {"on a hop in which": "the guest moves 3.06 Å", "guest's nearest atoms' distances, Å": {"Nb": [2.23, 2.23, 2.63, 2.63, 2.63, 2.63], "N": [2.72, 2.73]}, "guest's Bader charge, e": -0.63, "guest's Bader volume, Å³": 13.8, "guest's moment, μB": 0.0, "relaxation volume, Å³": 14.4, "atoms around the guest (x y z from it, Å)": "Nb -0.67 1.16 -1.78; Nb 0.67 -1.16 1.78; Nb -2.18 0.78 1.25; Nb -0.42 -2.27 -1.25; Nb 2.18 -0.77 -1.25; Nb 0.42 2.27 1.25; N 1.36 -2.36 0.01; N -1.36 2.36 -0.01; N -1.32 -0.80 2.58; N 1.36 0.75 2.58; N 1.32 0.80 -2.58; N -1.36 -0.74 -2.58; Nb -2.17 -2.27 1.26; Nb 3.06 0.75 1.26; Nb -3.06 -0.75 -1.26; Nb 2.17 2.27 -1.26"}, "path": {"about": "Energies here are r²SCAN's with the quicker settings, over form A, which is the lowest with the final ones. These hops can be repeated without end, and each round advances the guest by 2.65 Å along [0 1 0] on average.", "forms": {"A": {"energy, eV": 0.0, "form": "The guest is on a site of N, 0.29 Å from its centre. An atom of N (2.7 Å from the guest) lies off the sites, 2.18 Å from an atom of Nb."}, "B": {"energy, eV": 0.31, "form": "The guest lies off the sites, 2.16 Å from the nearest."}}, "hops": [{"from": "B", "to": "B", "in which": "the guest moves 3.06 Å", "top, eV": 1.52}]}, "run_times": ["r²SCAN relaxation of the perfect supercell, in our DFT code (108 atoms): 61 s on 16 vCPUs (AMD EPYC).", "r²SCAN single points at the full cutoff, on the fine mesh with a search for lower electronic states, and on the coarse mesh, in our DFT code (108 atoms): 679 s on 16 vCPUs (AMD EPYC).", "single points in PBEsol, RPBE, optB86b-vdW, in our DFT code (108 atoms): 146 s on 8 vCPUs (AMD EPYC).", "relaxations of a reference crystal or molecule in each functional, in our DFT code, 8 runs (1 to 9 atoms): 7 to 87 s each on 8 vCPUs (AMD EPYC).", "a search for forms and paths with the learned potential PET-OMat-S 1.0, which only proposes structures, 2 runs (109 atoms): 888 to 993 s each on 8 vCPUs (AMD EPYC, Intel Xeon).", "a stretch of the search for the lowest path, which is many r²SCAN relaxations and elastic bands, in our DFT code (109 atoms): 167 s on one H100.", "r²SCAN single points at the full cutoff, on the fine mesh with a search for lower electronic states, and on the coarse mesh, in our DFT code, 4 runs (109 atoms): 33 to 37 s each on one H100.", "single points in PBEsol, RPBE, optB86b-vdW, in our DFT code (109 atoms): 22 s on one H100."]}